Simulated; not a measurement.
{"material": "Pbca PdS₂(001) on Pmc2₁ AlInN₂(100) [wurtzite (11-20)]", "family": "junctions of semiconductors and insulators", "design": {"substrate": "AlInN2", "film": "PdS2", "fit": 1}, "method": "One abrupt interface between two stoichiometric slabs in vacuum, at 0 K, with the film strained to the substrate. Indices are on the axes of each space group's standard setting. Each crystal was relaxed beforehand in r²SCAN+rVV10 in VASP. The learned potential PET-MAD ranked its faces and endings, and with D3 chose the arrangement, and but for magnetic metals and some other magnets set the film's thinning and inner displacements and each slab's far face, which DFT holds as they are. r²SCAN+rVV10 in our DFT code (PAW, 480 eV, dipole correction) relaxed up to 6 Å on each side of the interface, and the same atoms of each slab alone, for up to three pairs of endings. The values are those of the pair with the highest work of separation less the cost of its two cuts, which is the potential's less what the bare slabs gain in DFT. Band edges are those of the unstrained bulk crystals in HSE06, plus any spin–orbit shift from r²SCAN in VASP, lined up by the atoms' potentials in each slab's middle, and followed to the interface along any field there.", "check_against_measurements": {"summary": "The valence offsets were compared with published measurements on 103 pairs, whatever face was measured, and the conduction offsets on 40, many of them derived from measured gaps. They were 0.91 and 0.93 eV off (root mean square). Half of the valence offsets were within 0.38 eV, but 19 missed by over 1 eV, and the worst by 3.9 eV. Sorted afterwards, those with a face that is said to be made neutral by a partly filled plane, or with a warning of a field, did no better than predicting no change, and those with a gap of over 6 eV were about 1.2 eV off. The work and the dipole are unchecked. About a fifth of the library was added after this comparison: most of its magnets, ordered alloys and semimetals, every crystal of over 24 atoms, and those with Pr, Nd or a noble gas.", "properties": {"valence offset": {"bar": "missed, with a mean error in a change of 0.92 eV, against a bar of 0.35 and 1.76 for predicting no change", "least_change_taken_as_resolved": "0.95 eV"}, "conduction offset": {"bar": "missed, with a mean error in a change of 0.70 eV, against a bar of 0.35 and 1.42 for predicting no change", "least_change_taken_as_resolved": "0.95 eV"}}}, "warnings": ["Under this face, AlInN₂'s ordered cell has planes with unlike shares of In and Al, where a random alloy's are alike. So its bare levels and the values belong to this ordering and ending, and needn't be the alloy's.", "AlInN₂ is a small ordered cell, which stands for a crystal whose mixed atoms are usually disordered. Its gap and band edges may differ from a random one's by a few tenths of an eV.", "Nothing tests how far the two crystals would react in time, or whether this interface could be grown. Other faces, endings or oxygen contents can give very different values."], "substrate": {"formula": "AlInN2", "space_group": "Pmc2_1", "lattice_lengths_A": [3.288, 5.762, 5.368], "face": "(100)", "cells_in_the_ending": 1, "outer_planes_before_relaxing": "Al₂N₂, In₂N₂ at 1.6 Å", "on_the_relaxed_bare_face": "each element's outermost atom lies at a depth of 0.0 Å for N, 0.3 Å for Al and 1.6 Å for In", "hse06_gap_eV": 2.51, "r2scan_rvv10_gap_without_spin_orbit_coupling_eV": 1.75, "spin_orbit_coupling_included": true, "bare_ionisation_energy_eV": 6.79, "bare_electron_affinity_eV": 4.28}, "film": {"formula": "PdS2", "space_group": "Pbca", "lattice_lengths_A": [5.48, 5.559, 7.543], "face": "(001)", "cells_in_the_ending": 1, "outer_planes_before_relaxing": "S₂, Pd₂ at 0.6 Å, S₂ at 1.2 Å", "on_the_relaxed_bare_face": "each element's outermost atom lies at a depth of 0.0 Å for S and 0.7 Å for Pd", "note": "The lattice lengths are the unstrained crystal's, and the bare levels the strained film's.", "hse06_gap_eV": 0.91, "r2scan_rvv10_gap_without_spin_orbit_coupling_eV": 0.12, "spin_orbit_coupling_included": true, "bare_ionisation_energy_eV": 5.37, "bare_electron_affinity_eV": 4.46}, "fit": "1 cell of PdS₂(001) on 1 of AlInN₂(100), with [100] along [001], in 30.9 Å² and 84 atoms; the film is strained by +3.7% and −2.0% in the plane and −1.8% along its normal", "values": {"valence_offset_eV": 0.92, "conduction_offset_eV": -0.69, "work_of_separation_J_per_m2": 0.81, "shortest_distance_across_A": 2.49, "interface_dipole_eV": -0.5, "alignment": "straddling (type I), with the lower conduction edge in PdS₂ and the higher valence edge in PdS₂"}, "standard_errors": {"work_of_separation_J_per_m2": 0.03, "valence_offset_eV": 0.35, "conduction_offset_eV": 0.35, "interface_dipole_eV": 0.19, "shortest_distance_across_A": 0.1}, "definitions": {"valence_offset_eV": "The film's valence edge less the substrate's.", "conduction_offset_eV": "The film's conduction edge less the substrate's.", "work_of_separation_J_per_m2": "The energy to part the interface into two relaxed slabs, with the film still strained.", "shortest_distance_across_A": "The shortest distance between an atom of the substrate and one of the film.", "interface_dipole_eV": "How far joining raises the film's levels against the substrate's, from where a common vacuum level puts them.", "standard_errors": "Rough allowances for tied endings, a field in a slab, charge in r²SCAN's bands or a semimetal's gap on the k-mesh. They aren't statistical, and leave out the method's own error."}, "search": ["the learned potential PET-MAD, with D3's dispersion, relaxed 32 placings of 2 pairs of endings, and has a work of separation of 0.78 J/m² for this one", "AlInN₂ ends, before relaxing and in one cell of its face, in Al₂N₂, In₂N₂ at 1.6 Å", "PdS₂ ends, before relaxing and in one cell of its face, in S₂, Pd₂ at 0.6 Å, S₂ at 1.2 Å", "AlInN₂'s indices are on its ordered cell's axes, and its (100) is the (11-20) face of its parent wurtzite"], "other_endings": ["in the same DFT with AlInN₂ ending in In₂N₂, Al₂N₂ at 1.6 Å, which ranks 0.07 J/m² behind: valence offset +0.21 eV, conduction offset −1.40 eV, dipole −0.13 eV and work of separation 0.74 J/m², with a bare ionisation energy of 5.71 eV for AlInN₂ and S–In nearest across (its joined cell's furthest atom, of Pd, moved 0.23 Å)", "another pair of endings ties with the first, in this ranking or in the potential's alone, so its values could have come first"], "bonding": "shortest distance across 2.49 Å (S–Al, the film's atom first); contacts within 1.17 times their covalent radii and 0.7 Å of both atoms' shortest: S–Al 6.5 per nm² at 2.49–2.56 Å", "structure": {"cell_A": [[5.368, 0.0, 0.0], [0.0, 5.762, 0.0], [0.0, 0.0, 53.76]], "symbols": "In In N N Al Al N N In In N N Al Al N N In In N N Al Al N N In In N N Al Al N N In In N N Al Al N N In In N N Al Al N N S S Pd Pd S S S S Pd Pd S S S S Pd Pd S S S S Pd Pd S S S S Pd Pd S S S S Pd Pd S S", "substrate_atoms": 48, "positions_from_the_learned_potential_A": [[0.07, 4.85, 7.04], [2.76, 0.91, 7.04], [2.13, 4.69, 7.0], [4.81, 1.07, 7.0], [2.67, 3.81, 8.56], [5.36, 1.95, 8.56], [4.55, 3.65, 8.54], [1.87, 2.11, 8.54], [5.36, 4.75, 10.22], [2.67, 1.01, 10.22], [2.18, 4.67, 10.23], [4.86, 1.1, 10.22], [2.7, 3.81, 11.86], [0.01, 1.96, 11.86], [4.57, 3.65, 11.86], [1.89, 2.11, 11.86], [0.0, 4.75, 13.5], [2.69, 1.01, 13.5], [2.19, 4.67, 13.5], [4.87, 1.09, 13.5], [2.7, 3.81, 15.14], [0.01, 1.96, 15.14], [4.57, 3.65, 15.14], [1.89, 2.11, 15.14], [0.0, 4.75, 16.79], [2.69, 1.01, 16.79], [2.19, 4.67, 16.79], [4.87, 1.09, 16.79], [2.7, 3.81, 18.43], [0.01, 1.96, 18.43], [4.57, 3.65, 18.43], [1.89, 2.11, 18.43], [0.0, 4.75, 20.08], [2.69, 1.01, 20.08], [2.19, 4.67, 20.08], [4.87, 1.09, 20.08], [2.7, 3.79, 21.7], [0.01, 1.96, 21.7], [4.58, 3.67, 21.72], [1.9, 2.09, 21.74], [5.36, 4.78, 23.4], [2.66, 0.98, 23.44], [2.15, 4.67, 23.33], [4.83, 1.08, 23.32], [2.71, 3.66, 24.8], [0.03, 2.09, 24.8], [4.53, 3.67, 24.95], [1.83, 2.08, 25.03], [1.59, 1.91, 46.76], [5.36, 4.8, 46.76], [4.83, 1.26, 46.12], [2.12, 4.14, 46.12], [2.69, 0.61, 45.55], [4.27, 3.49, 45.55], [5.37, 0.61, 43.05], [1.58, 3.49, 43.06], [2.13, 1.26, 42.45], [4.82, 4.14, 42.45], [4.27, 1.91, 41.85], [2.68, 4.79, 41.85], [1.59, 1.91, 39.36], [0.0, 4.79, 39.36], [4.82, 1.26, 38.76], [2.14, 4.14, 38.76], [2.69, 0.61, 38.15], [4.27, 3.49, 38.16], [5.37, 0.61, 35.65], [1.58, 3.49, 35.65], [2.13, 1.26, 35.05], [4.82, 4.14, 35.04], [4.27, 1.91, 34.44], [2.68, 4.79, 34.44], [1.59, 1.91, 31.95], [0.0, 4.79, 31.95], [4.82, 1.26, 31.36], [2.14, 4.14, 31.36], [2.69, 0.6, 30.74], [4.26, 3.49, 30.75], [0.02, 0.31, 28.25], [1.55, 3.22, 28.26], [2.1, 1.0, 27.52], [4.82, 3.88, 27.6], [4.29, 1.61, 27.05], [2.65, 4.55, 27.09]], "relaxed_positions_A": [[0.07, 4.85, 7.04], [2.76, 0.91, 7.04], [2.13, 4.69, 7.0], [4.81, 1.07, 7.0], [2.67, 3.81, 8.56], [5.36, 1.95, 8.56], [4.55, 3.65, 8.54], [1.87, 2.11, 8.54], [5.36, 4.75, 10.22], [2.67, 1.01, 10.22], [2.18, 4.67, 10.23], [4.86, 1.1, 10.22], [2.7, 3.81, 11.86], [0.01, 1.96, 11.86], [4.57, 3.65, 11.86], [1.89, 2.11, 11.86], [0.0, 4.75, 13.5], [2.69, 1.01, 13.5], [2.19, 4.67, 13.5], [4.87, 1.09, 13.5], [2.7, 3.81, 15.14], [0.01, 1.96, 15.14], [4.57, 3.65, 15.14], [1.89, 2.11, 15.14], [0.0, 4.75, 16.79], [2.69, 1.01, 16.79], [2.19, 4.67, 16.79], [4.87, 1.09, 16.79], [2.7, 3.81, 18.43], [0.01, 1.96, 18.43], [4.57, 3.65, 18.43], [1.89, 2.11, 18.43], [0.0, 4.75, 20.08], [2.69, 1.01, 20.08], [2.19, 4.67, 20.08], [4.87, 1.09, 20.08], [2.7, 3.79, 21.7], [0.01, 1.97, 21.7], [4.58, 3.67, 21.73], [1.9, 2.09, 21.74], [5.36, 4.78, 23.41], [2.67, 0.99, 23.44], [2.16, 4.67, 23.33], [4.84, 1.09, 23.32], [2.72, 3.66, 24.8], [0.04, 2.1, 24.8], [4.53, 3.67, 24.97], [1.83, 2.09, 25.05], [1.58, 1.87, 46.84], [5.36, 4.75, 46.85], [4.82, 1.21, 46.2], [2.11, 4.09, 46.2], [2.68, 0.56, 45.64], [4.26, 3.45, 45.64], [5.36, 0.56, 43.14], [1.57, 3.44, 43.14], [2.12, 1.22, 42.54], [4.81, 4.09, 42.54], [4.26, 1.87, 41.93], [2.67, 4.75, 41.93], [1.58, 1.86, 39.44], [-0.01, 4.75, 39.45], [4.81, 1.21, 38.84], [2.13, 4.09, 38.84], [2.68, 0.56, 38.24], [4.26, 3.44, 38.24], [5.36, 0.56, 35.74], [1.57, 3.44, 35.74], [2.12, 1.22, 35.13], [4.81, 4.09, 35.13], [4.26, 1.87, 34.53], [2.67, 4.75, 34.53], [1.58, 1.86, 32.04], [-0.01, 4.75, 32.04], [4.81, 1.21, 31.44], [2.13, 4.1, 31.44], [2.68, 0.56, 30.82], [4.26, 3.44, 30.82], [0.03, 0.32, 28.29], [1.56, 3.25, 28.31], [2.1, 1.03, 27.55], [4.86, 3.91, 27.6], [4.31, 1.62, 27.06], [2.67, 4.57, 27.12]], "largest_force_eV_per_A": 0.023}, "run_times": ["structure search with the learned potential PET-MAD and D3 (84 atoms): 196 s on 16 vCPUs (AMD EPYC).", "r²SCAN+rVV10 potentials and edges of a bulk crystal in our DFT code, 2 runs (8 to 12 atoms): 5 s each on 16 vCPUs (AMD EPYC).", "HSE06 band edges of a bulk crystal in our DFT code, 2 runs (8 to 12 atoms): 8 to 9 s each on 16 vCPUs (AMD EPYC).", "r²SCAN+rVV10 relaxation of a slab in our DFT code, 5 runs (36 to 84 atoms): 32 to 301 s each on 16 vCPUs (AMD EPYC, Intel Xeon).", "r²SCAN+rVV10 single point of a slab in our DFT code, 5 runs (36 to 84 atoms): 15 to 102 s each on 16 vCPUs (AMD EPYC, Intel Xeon)."]}